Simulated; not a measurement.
{"series": "Ordered monolayers: R = dodecyl; R–OH → RO* + ½ H₂", "what_changes": "the face", "about": "These values are gathered from the members' own records, and the series may have further members that aren't given here. A pair of members is compared in the methods that have both. The methods disagree on it if two put it in opposite orders, each by more than any stated margin, and it's otherwise too close to tell if one is within that margin. Signs are counted likewise. A percentage is null where the mean size is within the margin. Agreement between methods doesn't show that they're right.", "quantities": [{"quantity": "the energy of the equation, per molecule, in eV"}, {"quantity": "the change of work function, in eV", "methods_and_checks": ["Plane-wave PAW DFT in VASP 6.6.1, at 0 K with no vibrations. rev-vdW-DF2 relaxed the structures, and r²SCAN+rVV10, optB88-vdW and BEEF-vdW are single points on those. Each member's value is that of its density nearest to close packing, of up to three, leaving out any so crowded that a sparser layer is over 0.1 eV lower per molecule and lower even per area, and if possible any with an unbound molecule. Its note gives that density, which also moves its values. These calculations missed our marks against measured monolayers, as their changes of work function are off by 69 to 87%, mostly too negative, and their energies are unchecked. A second, harder search of 55 random layers found a packing over 0.1 eV lower for 3 of them, by up to 0.3 eV (16%). It moved their changes of work function, which depend strongly on the packing, by about 0.14 eV (12%) on average, and by up to 1.6 eV."], "members": [{"member": "bare Ag(111)", "note": "At 4.63 molecules per nm².", "optB88-vdW": -0.86, "BEEF-vdW": -0.67}, {"member": "bare Al(111)", "note": "At 4.84 molecules per nm². This slab is thin: in single points with six more planes, three layers bound 0.05 to 0.14 eV (3 to 4%) more weakly, and their changes of work function were up to 0.1 eV (8%) more negative.", "optB88-vdW": -1.67, "BEEF-vdW": -1.65}, {"member": "bare Au(111)", "note": "At 4.58 molecules per nm².", "optB88-vdW": -0.88, "BEEF-vdW": -0.7}, {"member": "bare Co(0001)", "note": "At 4.76 molecules per nm².", "optB88-vdW": -2.08, "BEEF-vdW": -1.95}, {"member": "bare Cu(100)", "note": "At 4.51 molecules per nm².", "optB88-vdW": -1.1, "BEEF-vdW": -0.98}, {"member": "bare Cu(111)", "note": "At 4.55 molecules per nm².", "optB88-vdW": -1.56, "BEEF-vdW": -1.49}, {"member": "bare Ir(111)", "note": "At 4.49 molecules per nm². ", "optB88-vdW": -1.44, "BEEF-vdW": -1.32}, {"member": "bare Mo(110)", "note": "At 4.77 molecules per nm².", "optB88-vdW": -2.12, "BEEF-vdW": -2.03}, {"member": "bare NiAl(110)", "note": "At 4.33 molecules per nm².", "optB88-vdW": -1.89, "BEEF-vdW": -1.83}, {"member": "bare Pt(111)", "note": "At 5.00 molecules per nm².", "optB88-vdW": -1.26, "BEEF-vdW": -1.1}, {"member": "bare Rh(111)", "note": "At 4.60 molecules per nm².", "optB88-vdW": -1.8, "BEEF-vdW": -1.64}, {"member": "bare Ru(0001)", "note": "At 4.54 molecules per nm².", "optB88-vdW": -2.03, "BEEF-vdW": -1.89}, {"member": "bare RuAl(110)", "note": "At 5.32 molecules per nm².", "optB88-vdW": -2.16, "BEEF-vdW": -2.09}, {"member": "bare Ta(110)", "note": "At 4.35 molecules per nm².", "optB88-vdW": -2.28, "BEEF-vdW": -2.26}, {"member": "bare TiN(100)", "note": "At 4.48 molecules per nm².", "optB88-vdW": 0.14, "BEEF-vdW": 0.23}, {"member": "bare W(110)", "note": "At 4.72 molecules per nm².", "optB88-vdW": -2.36, "BEEF-vdW": -2.32}], "agreement": {"margin": 0.3, "all methods": {"on_each_member's_sign": {"agree": 15, "disagree": 0, "too_close_to_tell": 1}, "on_each_pair's_order": {"agree": 82, "disagree": 0, "too_close_to_tell": 38}}}}]}